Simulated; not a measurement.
{"reaction": "RuCl4 + CH3 → RuCl3 + CH3Cl", "what": "Abstraction in the gas: CH3 takes Cl from Ru.", "about": "One reaction of two uncharged molecules in the gas. The first is a precursor for atomic layer or chemical vapour deposition, a fragment of one or the product of its earlier exchanges, and the other a co-reactant, etchant, by-product or radical that it may meet. Such reactions run where doses overlap, and are only analogues of those on a surface. The reaction was listed by rule, so the same pair may react faster in another way, and its molecules may never have been made. Each is taken as a monomer, though some, such as BH3 and many of Al's, dimerise. Formulas show which atoms are joined, and no multiple bonds.", "method": {"program": "PySCF 2.15.1, in Gaussian basis sets with density fitting. Elements beyond Kr have scalar-relativistic core potentials, and lighter ones no relativity.", "search": "The learned potential OrbMol-v2 searched each molecule's shapes, conformers and spins. It sought the path from random guesses with the bonds half made, and by drawing the free molecules together, and followed each saddle down on both sides. Isomers of one complex are taken to interconvert freely.", "structures": "The lowest few forms of each molecule and the lowest path's saddles were relaxed in ωB97X-D3(BJ), in def2-TZVP with def2-SVP on C and H. So were that path's intermediates, and the reactants' complex and the deepest one where the potential binds them by over 34 kJ/mol, in one whole spin. That functional also gave the harmonic vibrations (by finite differences), the dipoles, the Mayer bond orders and the Hirshfeld charges, whose free atoms are spherical, spin-restricted Hartree–Fock ones.", "energies": "Single points on those structures in def2-TZVPD, with no counterpoise correction. ωB97M-V is the main method, and each molecule has the spin that is lowest in it. Open shells are unrestricted, and so is a singlet saddle, pair's complex or molecule with a partly filled d shell, where ωB97X-D3(BJ) finds that lower. Those states were tested for stability only in that functional, from which the others start. The d⁰ molecules of Cr, Ru and Os were tested too, unless a doubt says otherwise, but are taken as open shells only where all four functionals prefer that by 8 kJ/mol or more, since exact exchange favours it. Other singlet molecules are restricted and untested. r²SCAN has no exact exchange, and usually puts barriers too low. Spin–orbit coupling is left out, but for the levels of free O, OH and halogen atoms, which are from separate first-order PBE0 runs in our DFT code.", "CCSD(T)": "On restricted Hartree–Fock orbitals with a frozen core, in def2-TZVPP, plus MP2's change on going to def2-QZVPP. It isn't extrapolated to a complete basis. Transition metals' outer s and p shells, and the d shells of Ga to Br and In to I, are correlated in these valence bases with no counterpoise correction, which overbinds their saddles and complexes (by up to 26 kJ/mol, or 39%, in a few tests in MP2).", "thermal_terms": "Ideal gases at 1 bar, of rigid rotors with unscaled harmonic vibrations, each in one conformer. The entropy of modes under about 100 cm⁻¹ is damped by Grimme's formula. All the methods share these terms.", "rates": "Transition-state theory from the free reactants over each saddle, with Eckart's tunnelling. That is in series with their meeting, as hard spheres 5 Å across, and with the products' parting, by detailed balance with such a meeting (or for a single product, with its falling apart at kT/h). They're forward rates, in the limit of high pressure, with any complex in a steady state. An error of 10 kJ/mol changes one eightfold at 300 °C. The shared entropies' error can be tenfold too, and isn't in the spread."}, "known_errors": ["Against measurements on small molecules, ωB97M-V missed three of our five marks. Its reaction enthalpies are off by 7 kJ/mol on average (8%) in 27 cases with no transition metal, which passed, and by 20 (24%) in 14 with one, which missed. Its 16 rates of abstraction are off threefold on average, which passed. Its 12 other rates are off twentyfold, and their changes between like cases by 106%, which missed. The worst are its only two of transition metals: Ti(NMe2)4 with NH3 is ten million times too slow, for no known reason, and Fe(CO)4 with H2, which changes spin, 20,000 times too fast. Its 20 activation energies are off by 7 kJ/mol (42%), which missed. In that order CCSD(T), which lacks that Ti case, is off by 6%, 16%, elevenfold, eightfold and 21%. Four more cases have no calculated rate. Nearly all the rates are of silanes and germanes, and none is of Mo, W, Ru, Rh or Ir, nor of an exchange between centres, a silylation, an addition to an oxo or a transfer of O.", "In 47 random cases with a rate, most of them small, a separate search from other random starts gave one over ten times higher in 1 (2%), by 300,000 times, and over ten times lower in 2.", "DFT refines only the potential's lowest saddle for a stage, unless that fails. "], "molecules": {"RuCl4": {"spin": "singlet", "other_spins_over_it_kJ_mol": {"quintet": {"ωB97M-V": 25.2, "PW6B95-D3(BJ)": 20.9, "PBE0-D3(BJ)": 6.1, "r²SCAN-D4": -11.8}, "triplet": {"ωB97M-V": 33.0, "PW6B95-D3(BJ)": 28.4, "PBE0-D3(BJ)": 22.0, "r²SCAN-D4": 18.0}}, "reacting_bonds": ["Ru–Cl 2.16 Å, order 1.10"], "charges_e": ["Ru +0.51"], "dipole_D": 0.01, "symmetry_number": 12}, "CH3": {"spin": "doublet", "dipole_D": 0.0, "symmetry_number": 6}, "RuCl3": {"spin": "quartet", "charges_e": ["Ru +0.49"], "dipole_D": 0.7, "symmetry_number": 2}, "CH3Cl": {"spin": "singlet", "reacting_bonds": ["C–Cl 1.77 Å, order 0.97"], "charges_e": ["C -0.08"], "dipole_D": 1.95, "symmetry_number": 3}}, "reaction_enthalpy_at_298_K_kJ_mol": {"ωB97M-V": -125.0, "PW6B95-D3(BJ)": -109.5, "PBE0-D3(BJ)": -112.6, "r²SCAN-D4": -83.6, "CCSD(T)": -118.1, "range": "41.4 kJ/mol, 38% of their mean size", "signs": "agree"}, "of_which_zero_point_kJ_mol": 17.7, "reaction_entropy_at_298_K_J_mol_K": 29.6, "ωB97M-V_reaction_free_energy_at_1_bar_kJ_mol": {"100 °C": -136.2, "200 °C": -139.1, "300 °C": -141.6, "400 °C": -144.0}, "paths": [{"whole_spin": "doublet", "tries": 240, "path": "The lowest found. A lower one may exist.", "stages": [{"saddle_between": "the reactants' complex and the products' complex, by descents in DFT", "imaginary_mode_cm-1": "228i", "enthalpy_over_the_free_reactants_at_298_K_kJ_mol": {"ωB97M-V": -33.9, "PW6B95-D3(BJ)": -39.7, "PBE0-D3(BJ)": -41.7, "r²SCAN-D4": -42.4, "CCSD(T)": -55.9, "range": "22.0 kJ/mol, 51% of their mean size", "signs": "agree"}, "of_which_zero_point_kJ_mol": 17.8, "entropy_at_298_K_J_mol_K": -149.1, "parting": ["Ru–Cl 2.35 Å, order 0.81"], "forming": ["C–Cl 2.22 Å, order 0.37"], "other_bonds_between_the_two": ["Ru–C 2.02 Å, order 0.75", "Ru–H 1.87 Å, order 0.23"], "charge_on_the_first_reactants_atoms_e": -0.16, "spin_on_them": 1.03, "structure_Å": "Ru 0.00 0.00 0.00; Cl 1.15 -0.83 -1.71; Cl -1.67 -1.43 -0.03; Cl -0.77 1.57 -1.57; Cl 1.40 -0.77 1.53; C -1.23 1.49 0.60; H -0.90 0.75 1.45; H -2.31 1.42 0.48; H -0.86 2.50 0.82"}], "lowest_complexes_found": [{"what": "the products' complex", "enthalpy_over_the_free_reactants_at_298_K_kJ_mol": {"ωB97M-V": -149.9, "PW6B95-D3(BJ)": -131.6, "PBE0-D3(BJ)": -127.7, "r²SCAN-D4": -87.9, "range": "62.0 kJ/mol, 50% of their mean size", "signs": "agree"}, "entropy_at_298_K_J_mol_K": -120.9, "parting": ["Ru–Cl 2.45 Å, order 0.46"], "forming": ["C–Cl 1.79 Å, order 0.89"], "charge_on_the_first_reactants_atoms_e": -0.17, "spin_on_them": 0.99}, {"what": "the reactants' complex", "enthalpy_over_the_free_reactants_at_298_K_kJ_mol": {"ωB97M-V": -89.4, "PW6B95-D3(BJ)": -101.4, "PBE0-D3(BJ)": -106.1, "r²SCAN-D4": -113.4, "range": "24.0 kJ/mol, 23% of their mean size", "signs": "agree"}, "entropy_at_298_K_J_mol_K": -141.5, "parting": ["Ru–Cl 2.27 Å, order 1.03"], "forming": ["C–Cl 2.95 Å, order 0.00"], "other_bonds_between_the_two": ["Ru–C 2.01 Å, order 1.03"], "charge_on_the_first_reactants_atoms_e": -0.07, "spin_on_them": 1.03}]}, {"whole_spin": "quartet", "tries": 192, "path": "The lowest found. A lower one may exist.", "stages": [{"saddle_between": "the reactants' complex and the products' complex, by descents in DFT", "imaginary_mode_cm-1": "446i", "enthalpy_over_the_free_reactants_at_298_K_kJ_mol": {"ωB97M-V": -40.8, "PW6B95-D3(BJ)": -43.3, "PBE0-D3(BJ)": -51.2, "r²SCAN-D4": -55.7, "CCSD(T)": -51.9, "range": "14.9 kJ/mol, 31% of their mean size", "signs": "agree"}, "of_which_zero_point_kJ_mol": 17.3, "entropy_at_298_K_J_mol_K": -130.3, "parting": ["Ru–Cl 2.29 Å, order 0.81"], "forming": ["C–Cl 2.30 Å, order 0.42"], "other_bonds_between_the_two": ["Ru–C 2.43 Å, order 0.50"], "charge_on_the_first_reactants_atoms_e": -0.23, "spin_on_them": 3.09, "structure_Å": "Ru 0.00 0.00 0.00; Cl -1.65 0.83 -1.25; Cl -0.21 1.58 1.56; Cl 0.96 -0.96 -1.84; Cl 1.12 -1.38 1.35; C 1.89 1.03 -1.14; H 2.42 0.94 -0.19; H 2.51 0.83 -2.01; H 1.23 1.90 -1.25"}]}], "rates": {"whole_spin": "quartet", "°C": [100, 200, 300, 400], "log10_rate_constant_cm3_per_molecule_and_s": {"ωB97M-V": [-9.2, -9.3, -9.5, -9.7], "PW6B95-D3(BJ)": [-9.2, -9.2, -9.4, -9.6], "PBE0-D3(BJ)": [-9.2, -9.2, -9.2, -9.3], "r²SCAN-D4": [-9.2, -9.2, -9.2, -9.2], "CCSD(T)": [-9.2, -9.2, -9.2, -9.3], "range": [0.0, 0.1, 0.3, 0.5]}, "ωB97M-V_log10_chance_per_collision": [0.0, -0.1, -0.3, -0.6], "ωB97M-V_limited_at_300_°C_by": "a saddle", "ωB97M-V_tunnelling_factor_at_the_highest_saddle": [1.0, 1.0, 1.0, 1.0]}, "doubts": ["Some of these results are doubtful; see the notes after them."], "notes_on_the_results": {"doubts": ["RuCl4 is lower as a quintet in r²SCAN-D4 (12 kJ/mol), but every method's values are for the singlet.", "The rate is the quartet path's, which the reactants in their lowest spins can reach only by a change of spin. That crossing wasn't calculated, and can make it far slower.", "The doublet path, which the reactants enter with no crossing, gives a log10 rate constant of -10.7 at 300 °C in ωB97M-V, which is what would remain if they never crossed on the way in.", "Its highest saddle lies below the free reactants in electronic energy, where transition-state theory overstates the rate. No barrier was sought on the way into the complex before it."]}, "run_times": ["search over shapes, conformers and spins, with the learned potential OrbMol-v2, 4 runs (4 to 5 atoms): 13 to 31 s each on 4 vCPUs (AMD EPYC).", "ωB97X-D3(BJ) relaxations and vibrations, and single points in four functionals, in PySCF, 2 runs (4 to 5 atoms): 1,311 to 3,400 s each on 16 vCPUs (AMD EPYC).", "ωB97X-D3(BJ) relaxations and vibrations, and single points in four functionals, in PySCF, 2 runs (4 to 5 atoms): 17 to 38 s each on 4 vCPUs (AMD EPYC).", "search for a reaction's path, with the learned potential OrbMol-v2, 4 runs (9 atoms): 101 to 208 s each on 16 vCPUs (AMD EPYC, Intel Xeon).", "ωB97X-D3(BJ) saddle search and vibrations, and single points in four functionals, in PySCF, 2 runs (9 atoms): 2,624 to 3,274 s each on 8 vCPUs (AMD EPYC, Intel Xeon).", "ωB97X-D3(BJ) relaxation of a complex, its vibrations, and single points in four functionals, in PySCF, 2 runs (9 atoms): 951 to 1,577 s each on 8 vCPUs (AMD EPYC, Intel Xeon).", "CCSD(T) in a triple-zeta basis, and MP2 in that and a quadruple-zeta one, in PySCF, 2 runs (9 atoms): 6,001 to 8,497 s each on 16 vCPUs (AMD EPYC).", "CCSD(T) in a triple-zeta basis, and MP2 in that and a quadruple-zeta one, in PySCF, 2 runs (4 to 5 atoms): 392 to 1,121 s each on 8 vCPUs (AMD EPYC, Intel Xeon).", "CCSD(T) in a triple-zeta basis, and MP2 in that and a quadruple-zeta one, in PySCF, 2 runs (4 to 5 atoms): 11 to 18 s each on 4 vCPUs (AMD EPYC)."]}